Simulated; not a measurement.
{"film": "amorphous In–Ga oxide (In:Ga = 2:1)", "defect": "an oxygen vacancy", "series": "Oxygen vacancies in amorphous In–Ga oxide (In:Ga = 2:1), from site to site", "method": "Plane-wave PAW DFT in our DFT code, at the one k-point (¼, ¼, ¼) and at the film's own fixed lattice. r²SCAN found the structures, with the middle of a smooth cutoff at 330 eV in the searches and then at 540 eV. HSE06, DD-PBE0 and HISS are single points at those structures, at 510 eV. DD-PBE0 has 1/ε∞ = 0.259 of exact exchange, by the film's calculated ε∞, and HISS is a double range-separated hybrid. An even number of electrons was relaxed without spin, and then tested for a lower magnetic state in r²SCAN, but in the hybrids only at saddles with a narrow gap. \"HSE06, relaxed\" is no single point, but has each structure converged again in HSE06. At each charge DFT relaxed starting structures about the site, and for a full shell that stayed there a learned potential proposed more. The lowest form at the site was taken, which needn't be the lowest in the cell. Where hops were searched, it then settled, step by step, into any lower minimum that it reaches with its electrons kept, either over less than 0.2 eV or, if that minimum is no hop away, by a way no higher than its lowest hop. Values are for the settled form unless they say otherwise. A vacancy lies at that O site of the perfect film which is left over when all O are matched to those by the least movement, so it can move while trapped electrons stay on some of the same metals. An ionised one often settles at another site, and its main level then includes that move. Annealing, which wasn't done, would let an ionised one find lower sites and the glass close up further about it, and so raise its levels. A hop moves an O or H by over 1.5 Å to another site, or changes what an H is bonded to. It keeps any trapped electrons at every minimum and saddle on its way, and in r²SCAN has a barrier back of at least 0.15 eV. Its barrier is r²SCAN's highest saddle over the start, with no zero-point energy or correction for images. Where it has several, those within 0.1 eV of that one were tested too, and some lower ones, as where its prefactor is large. Its rate adds the waiting time over any of them that lengthens the wait by a quarter or more in some method. An untested one may still be the slowest. A rate is along that one way, and counts no time in any minimum but the start. A hop's end may fall further. A single hop may be undone, so these aren't the activation energies of diffusion. Climbing-image nudged elastic bands (NEBs) ran towards the likeliest neighbouring minima. A saddle was sought at each hump, and any that converged was relaxed down both sides, until saddles, or NEBs with no hump, joined the two ends, or a few rounds had run. The lowest hops found are given, with each sort of end in turn. Rates are from harmonic transition-state theory with quantum modes and no thermal expansion, times Skodje and Truhlar's tunnelling factor for a parabolic barrier. A prefactor is one saddle's rate divided by exp(−barrier/kT), so it includes the zero-point energy, which the barrier leaves out. Every method's rate has r²SCAN's prefactor, in which any other mode within 15 cm⁻¹ of zero counts as 15. The modes are the whole cell's, at the lower cutoff. Structures and charges are r²SCAN's. In, Ga and Zn count as bonded to O within 2.65, 2.35 and 2.5 Å, and to H within 2.45, 2.2 and 2.25. A bond to O is broken or made if it passes that by 0.15 Å on both sides. Coordinates are in Å from the O, the vacant site, the H or the middle of two H.", "film's_making": "The film is modelled by 8 cubic, periodic and stoichiometric cells of 180 atoms, with no surface and no hydrogen of their own. A learned potential cooled each from a melt, at 10 K/ps from 1,900 to 700 K, at no pressure. r²SCAN relaxed the cells to zero pressure, though a cube keeps a shear stress of about 1 GPa, and aged them: it put a vacancy (neutral, and +2) or a proton at each O, or a hydride beside each metal atom, relaxed, undid that and relaxed again, and kept any form that was over 0.04 eV lower with no O–O or metal–metal bond. A wider search can still find lower ones. A sputtered or ALD film isn't made so, and its structure may differ.", "known_errors": "At 34 sites r²SCAN's search was repeated with twice the effort and another seed. Of their 50 lowest barriers, 37 stayed within 0.05 eV. The rest moved by a median of 24%, and three several-fold, mostly as the defect began in another form. At the full cutoff and with opposite finite differences, 12 hops' r²SCAN prefactors moved by 0.08 of a decade (root mean square; 20%), but the harmonic approximation itself wasn't tested. Converged again in cells eight times as large, in r²SCAN at the lower cutoff, 61 barriers moved by 0.10 eV (root mean square; 12% of their mean), and most where the defect rearranges the film widely. Nine more had saddles whose filled level lay over r²SCAN's conduction edge or within 0.3 eV of it, and at least four of those ionised. Even with their electrons kept at the defect, the nine fell by 25% on average (17% in HSE06 at those structures), and two by over 75%. At the same structures, 31 r²SCAN barriers differed in VASP by 0.05 eV (root mean square; 6%). Against the RPA at the same structures, 36 barriers of defects with H were on average 12% lower in r²SCAN, and 7 to 8% in HSE06 and DD-PBE0, while HISS's scattered by 12%. For 24 of bare vacancies, the root mean square difference was 5% in HSE06 and DD-PBE0, 10% in r²SCAN and 14% in HISS. ", "lab_check": "We found no measured barrier or rate that is known to be this defect's, so these values are unchecked. Models of films' anneals and transistors' drift that were built on like calculations have missed their tests against measurements.", "cell": {"atoms": "In48 Ga24 O108", "side_Å": 13.21, "film's_density_g/cm³": 6.44}, "site": "cell 7, site 161 (In3), an O that was chosen at random, apart from its cell's others", "charges": [{"charge": "+2", "start": {"vacant_O_site_in_the_perfect_film": {"its_metals_(and_how_many_O_each_has)": "In at 2.05 Å (4 O), In at 2.06 Å (6 O), In at 2.14 Å (6 O)", "Bader_charge_e": -1.28, "electron's_potential_energy_over_the_mean_at_O_eV": 0.23}}, "search": "12 relaxations at neighbouring places, 30 NEBs and 31 saddles", "hops": [{"hop": "the vacancy moves", "saddles_on_the_way": 2, "at_the_highest": "a rearrangement on the way", "film's_change": {"furthest_move": "O by 3.09 Å", "move_over_0.5_Å": "3 O", "bonds_broken": "2 In–O and 1 Ga–O", "bonds_made": "4 In–O"}, "saddle": {"its_unstable_mode_moves_most": "O", "moving_O's_metals": "In at 2.06 Å (5 O), In at 2.22 Å (7 O), Ga at 2.31 Å (5 O), In at 2.58 Å (5 O)", "atoms_within_3.5_Å_of_the_moving_O_xyz": "O 0.00 0.00 0.00; In 0.52 0.61 1.90; In 1.51 -1.61 -0.29; Ga 0.19 0.58 -2.23; In -2.34 1.08 -0.08; O -1.26 1.58 -1.68; O 1.13 -0.99 -2.46; O 2.41 -0.18 1.74; O -2.27 -1.60 1.44; O -2.44 -1.50 -1.39; O 0.08 -3.09 -0.96; O 1.66 2.50 1.23; O 0.15 -1.21 3.25", "imaginary_wavenumber_cm⁻¹": 84}, "end": {"metals_about_the_emptied_site": "In2Ga"}, "end_over_the_start_eV": {"r²SCAN": -1.34, "HSE06": -1.4, "DD-PBE0": -1.41, "HISS": -1.53, "HSE06, relaxed": -1.39}, "barrier_eV": {"r²SCAN": 0.22, "HSE06": 0.39, "DD-PBE0": 0.41, "HISS": 0.62, "HSE06, relaxed": 0.38}, "barrier's_range_across_methods": {"eV": 0.4, "percent_of_their_mean": 99}, "repeats": [{"method": "r²SCAN in VASP 6.6.1, with its usual PAW potentials (In_d, Ga_d, Zn, O and H), at 600 eV and at the same k-point and structures. Where a filled level lies within 0.5 eV of the conduction edge, the lower of a singlet and a triplet is taken. A charged cell's PBEsol start warns of BRMIX, as it begins from neutral atoms.", "barrier_eV": 0.15}], "zero-point_change_eV": -0.07, "other_saddles_that_slow_it": [{"over_r²SCAN's_highest_eV": {"r²SCAN": -0.12, "HSE06": -0.26, "DD-PBE0": -0.27, "HISS": -0.43}, "imaginary_wavenumber_cm⁻¹": 47, "zero-point_change_eV": -0.01, "prefactor_THz": {"100 °C": 5.7, "250 °C": 5.6, "400 °C": 5.6}}], "rates": {"100 °C": {"prefactor_THz": 93.0, "log10_of_the_rate_per_second": {"r²SCAN": 10.9, "HSE06": 8.7, "DD-PBE0": 8.5, "HISS": 5.6, "HSE06, relaxed": 8.8}, "range_in_decades": 5.3}, "250 °C": {"prefactor_THz": 71.0, "log10_of_the_rate_per_second": {"r²SCAN": 11.5, "HSE06": 10.0, "DD-PBE0": 9.9, "HISS": 7.9, "HSE06, relaxed": 10.2}, "range_in_decades": 3.6}, "400 °C": {"prefactor_THz": 63.0, "log10_of_the_rate_per_second": {"r²SCAN": 11.8, "HSE06": 10.8, "DD-PBE0": 10.7, "HISS": 9.1, "HSE06, relaxed": 10.9}, "range_in_decades": 2.6}}, "notes": ["Its rates count the other saddle given too, while the barrier and the prefactor beside them are those of r²SCAN's highest alone. A height over it is from single points at both saddles, as the search left them, with spin tested only at a narrow gap. Relaxed HSE06 takes HSE06's."]}, {"hop": "the vacancy moves", "saddles_on_the_way": 2, "film's_change": {"furthest_move": "O by 2.78 Å", "move_over_0.5_Å": "2 O and 1 In", "bonds_broken": "4 In–O and 1 Ga–O", "bonds_made": "7 In–O"}, "saddle": {"its_unstable_mode_moves_most": "O", "moving_O's_metals": "In at 2.15 Å (6 O), In at 2.25 Å (4 O), In at 2.48 Å (5 O), In at 2.58 Å (5 O)", "atoms_within_3.5_Å_of_the_moving_O_xyz": "O 0.00 0.00 0.00; In -1.96 0.21 0.84; In -0.25 1.88 -1.21; In 0.76 -1.58 1.74; In 0.34 -2.08 -1.49; O -2.30 1.32 -0.94; O -0.33 -0.63 -2.78; O -1.13 -0.97 2.46; O 2.43 0.89 -1.48; O 2.33 -0.24 1.88; In 2.65 1.52 0.48; O 1.17 -2.93 0.26; O -1.45 1.74 2.32", "imaginary_wavenumber_cm⁻¹": 62}, "end": {"metals_about_the_emptied_site": "In3"}, "end_over_the_start_eV": {"r²SCAN": -1.17, "HSE06": -1.07, "DD-PBE0": -1.07, "HISS": -0.99, "HSE06, relaxed": -1.07}, "barrier_eV": {"r²SCAN": 0.35, "HSE06": 0.59, "DD-PBE0": 0.6, "HISS": 0.89}, "barrier's_range_across_methods": {"eV": 0.55, "percent_of_their_mean": 90}, "zero-point_change_eV": -0.11, "other_saddles_that_slow_it": [{"over_r²SCAN's_highest_eV": {"r²SCAN": -0.13, "HSE06": -0.19, "DD-PBE0": -0.2, "HISS": -0.27}, "imaginary_wavenumber_cm⁻¹": 84, "zero-point_change_eV": -0.07, "prefactor_THz": {"100 °C": 93.0, "250 °C": 71.0, "400 °C": 63.0}}], "rates": {"100 °C": {"prefactor_THz": 1700.0, "log10_of_the_rate_per_second": {"r²SCAN": 10.4, "HSE06": 7.3, "DD-PBE0": 7.1, "HISS": 3.2}, "range_in_decades": 7.2}, "250 °C": {"prefactor_THz": 1100.0, "log10_of_the_rate_per_second": {"r²SCAN": 11.4, "HSE06": 9.3, "DD-PBE0": 9.1, "HISS": 6.4}, "range_in_decades": 5.0}, "400 °C": {"prefactor_THz": 910.0, "log10_of_the_rate_per_second": {"r²SCAN": 11.9, "HSE06": 10.4, "DD-PBE0": 10.3, "HISS": 8.2}, "range_in_decades": 3.7}}, "notes": ["At the saddle, a run in relaxed HSE06 failed.", "Its rates count the other saddle given too, while the barrier and the prefactor beside them are those of r²SCAN's highest alone. A height over it is from single points at both saddles, as the search left them, with spin tested only at a narrow gap."]}, {"hop": "the vacancy moves", "saddles_on_the_way": 1, "film's_change": {"furthest_move": "O by 1.95 Å", "move_over_0.5_Å": "4 O", "bonds_broken": "2 In–O and 2 Ga–O", "bonds_made": "3 In–O"}, "saddle": {"its_unstable_mode_moves_most": "O", "moving_O's_metals": "In at 2.01 Å (5 O), In at 2.02 Å (6 O)", "atoms_within_3.5_Å_of_the_moving_O_xyz": "O 0.00 0.00 0.00; In -0.98 -1.45 -0.98; In 0.41 1.62 1.14; In -2.02 1.40 -1.39; O -1.74 2.27 0.78; O -2.88 -0.34 -0.82; O 0.57 -1.85 -2.31; O -0.51 0.77 2.93; O 1.26 3.00 -0.21; O -0.38 2.14 -2.56", "imaginary_wavenumber_cm⁻¹": 139}, "end": {"metals_about_the_emptied_site": "In3"}, "end_over_the_start_eV": {"r²SCAN": -0.44, "HSE06": -0.35, "DD-PBE0": -0.35, "HISS": -0.27}, "barrier_eV": {"r²SCAN": 0.35, "HSE06": 0.3, "DD-PBE0": 0.29, "HISS": 0.2, "HSE06, relaxed": 0.32}, "barrier's_range_across_methods": {"eV": 0.15, "percent_of_their_mean": 51}, "zero-point_change_eV": 0.0, "rates": {"100 °C": {"prefactor_THz": 13.0, "log10_of_the_rate_per_second": {"r²SCAN": 8.4, "HSE06": 9.1, "DD-PBE0": 9.2, "HISS": 10.4, "HSE06, relaxed": 8.8}, "range_in_decades": 2.0}, "250 °C": {"prefactor_THz": 15.0, "log10_of_the_rate_per_second": {"r²SCAN": 9.8, "HSE06": 10.3, "DD-PBE0": 10.3, "HISS": 11.2, "HSE06, relaxed": 10.1}, "range_in_decades": 1.4}, "400 °C": {"prefactor_THz": 15.0, "log10_of_the_rate_per_second": {"r²SCAN": 10.6, "HSE06": 11.0, "DD-PBE0": 11.0, "HISS": 11.7, "HSE06, relaxed": 10.8}, "range_in_decades": 1.1}}, "notes": ["At the end, relaxing in HSE06 led to another structure, with a move of 0.6 Å, so that has no value."]}], "notes": ["The search also has a saddle that r²SCAN converged from a structure to which HSE06 had carried a higher one."]}, {"charge": "0", "start": {"vacant_O_site_in_the_perfect_film": {"its_metals_(and_how_many_O_each_has)": "In at 2.05 Å (4 O), In at 2.06 Å (6 O), In at 2.14 Å (6 O)", "Bader_charge_e": -1.28, "electron's_potential_energy_over_the_mean_at_O_eV": 0.23}, "trapped_electrons": {"of_the_highest_filled_level": "In with 3 O has 23% (and gains 0.70 e), In with 5 O has 12% (and gains 0.39 e)", "closest_of_those_metals": "In–In at 2.89 Å, against 3.46 in the perfect film"}}, "search": "13 relaxations at neighbouring places, 15 NEBs and 16 saddles", "ionising": "It can give electrons to the conduction band. In r²SCAN the lowest such way found has its top 0.89 eV over the start. That is only an upper bound, and has no rate, since the band lies well over its true edge at this k-point. That way is lower than any hop that was found at this charge, so in r²SCAN it would probably ionise first.", "hops": [{"hop": "the vacancy moves", "saddles_on_the_way": 2, "film's_change": {"furthest_move": "O by 2.62 Å", "move_over_0.5_Å": "5 O and 3 In", "bonds_broken": "4 In–O and 1 Ga–O", "bonds_made": "7 In–O"}, "saddle": {"its_unstable_mode_moves_most": "O", "moving_O's_metals": "In at 2.10 Å (5 O), In at 2.14 Å (5 O), In at 2.28 Å (5 O), In at 2.59 Å (4 O)", "atoms_within_3.5_Å_of_the_moving_O_xyz": "O 0.00 0.00 0.00; In -1.19 0.22 1.72; In 0.60 -1.93 -0.70; In 2.14 0.65 0.43; In -1.56 -0.14 -2.06; O 2.42 0.84 -1.61; O 2.76 -1.45 -0.29; O -1.85 2.25 1.26; O -2.89 -0.93 1.28; O -2.09 1.83 -1.87; O 1.71 2.84 0.45; In -1.15 3.18 -0.57; O 0.80 -3.20 0.96; O 1.10 -1.85 -2.69", "imaginary_wavenumber_cm⁻¹": 197}, "end": {"trapped_electrons": {"of_the_highest_filled_level": "In with 4 O has 27% (and gains 0.74 e), In with 5 O has 13% (and gains 0.35 e)", "closest_of_those_metals": "In–In at 3.16 Å, against 3.80 in the perfect film"}, "metals_about_the_emptied_site": "In4"}, "end_over_the_start_eV": {"r²SCAN": 0.24, "HSE06": 0.12, "DD-PBE0": 0.1, "HISS": -0.09, "HSE06, relaxed": 0.12}, "barrier_eV": {"r²SCAN": 0.9, "HSE06": 0.99, "DD-PBE0": 1.08, "HISS": 1.27, "HSE06, relaxed": 0.99}, "barrier's_range_across_methods": {"eV": 0.37, "percent_of_their_mean": 35}, "repeats": [{"method": "r²SCAN in VASP 6.6.1, with its usual PAW potentials (In_d, Ga_d, Zn, O and H), at 600 eV and at the same k-point and structures. Where a filled level lies within 0.5 eV of the conduction edge, the lower of a singlet and a triplet is taken. A charged cell's PBEsol start warns of BRMIX, as it begins from neutral atoms.", "barrier_eV": 0.99}], "zero-point_change_eV": 0.01, "rates": {"100 °C": {"prefactor_THz": 4.6, "log10_of_the_rate_per_second": {"DD-PBE0": -1.9}}, "250 °C": {"prefactor_THz": 5.2, "log10_of_the_rate_per_second": {"DD-PBE0": 2.4}}, "400 °C": {"prefactor_THz": 5.5, "log10_of_the_rate_per_second": {"DD-PBE0": 4.7}}}, "notes": ["At the saddle, in r²SCAN, HSE06, HISS and relaxed HSE06, the highest filled level lies over the conduction edge or within 0.3 eV of it, so in a larger cell the band may take its electrons."]}]}], "note_on_the_runs": "A run of rough relaxations has up to four, with the time of all and the steps of the longest.", "run_times": ["rough r²SCAN relaxations of a search, in our DFT code, 7 runs (179 atoms): 117 to 566 s each on 8 vCPUs (AMD EPYC).", "rough r²SCAN bands, with their saddles and descents, in our DFT code, 45 runs (179 atoms): 93 to 1,793 s each on 8 vCPUs (AMD EPYC, Intel Xeon).", "r²SCAN saddle search and single point, in our DFT code, 6 runs (179 atoms): 268 to 492 s each on 8 vCPUs (AMD EPYC, Intel Xeon).", "HSE06 saddle search and single point, in our DFT code, 2 runs (179 atoms): 35 to 56 s each on one H200.", "a rough r²SCAN saddle and its descents, in our DFT code (179 atoms): 807 s on 4 vCPUs (Intel Xeon).", "single points in HSE06, DD-PBE0, HISS, with the search for lower states, in our DFT code, 3 runs (179 atoms): 40 to 43 s each on one H100.", "HSE06 saddle search and single point, in our DFT code, 2 runs (179 atoms): 31 to 47 s each on one H100.", "r²SCAN relaxation and single point, in our DFT code, 4 runs (179 atoms): 178 to 358 s each on 8 vCPUs (AMD EPYC, Intel Xeon).", "single points in HSE06, DD-PBE0, HISS, with the search for lower states, in our DFT code, 5 runs (179 atoms): 38 to 100 s each on one H200.", "HSE06 relaxation and single point, in our DFT code, 3 runs (179 atoms): 21 s each on one H200.", "the whole cell's rough r²SCAN force constants, by finite differences, in our DFT code, 4 runs (179 atoms): 173 to 213 s each on one H200.", "the whole cell's rough r²SCAN force constants, by finite differences, in our DFT code, 3 runs (179 atoms): 187 to 215 s each on one H100.", "HSE06 relaxation and single point, in our DFT code (179 atoms): 23 s on one H100.", "single points in r²SCAN, HSE06, DD-PBE0, HISS, with the search for lower states, in our DFT code, 3 runs (179 atoms): 42 to 68 s each on one H100."]}